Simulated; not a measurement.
{"material": "P4/nmm AgLaOS(001) on Pnma Ca₂Si(001)", "family": "junctions of semiconductors and insulators", "design": {"substrate": "Ca2Si", "film": "AgLaOS", "fit": 1}, "method": "One abrupt interface between two stoichiometric slabs in vacuum, at 0 K, with the film strained to the substrate. Indices are on the axes of each space group's standard setting. Each crystal was relaxed beforehand in r²SCAN+rVV10 in VASP. The learned potential PET-MAD ranked its faces and endings, and with D3 chose the arrangement, and but for magnetic metals and some other magnets set the film's thinning and inner displacements and each slab's far face, which DFT holds as they are. r²SCAN+rVV10 in our DFT code (PAW, 480 eV, dipole correction) relaxed up to 6 Å on each side of the interface, and the same atoms of each slab alone, for up to three pairs of endings. The values are those of the pair with the highest work of separation less the cost of its two cuts, which is the potential's less what the bare slabs gain in DFT. Band edges are those of the unstrained bulk crystals in HSE06, plus any spin–orbit shift from r²SCAN in VASP, lined up by the atoms' potentials in each slab's middle, and followed to the interface along any field there.", "check_against_measurements": {"summary": "The valence offsets were compared with published measurements on 103 pairs, whatever face was measured, and the conduction offsets on 40, many of them derived from measured gaps. They were 0.91 and 0.93 eV off (root mean square). Half of the valence offsets were within 0.38 eV, but 19 missed by over 1 eV, and the worst by 3.9 eV. Sorted afterwards, those with a face that is said to be made neutral by a partly filled plane, or with a warning of a field, did no better than predicting no change, and those with a gap of over 6 eV were about 1.2 eV off. The work and the dipole are unchecked. About a fifth of the library was added after this comparison: most of its magnets, ordered alloys and semimetals, every crystal of over 24 atoms, and those with Pr, Nd or a noble gas.", "properties": {"valence offset": {"bar": "missed, with a mean error in a change of 0.92 eV, against a bar of 0.35 and 1.76 for predicting no change", "least_change_taken_as_resolved": "0.95 eV"}, "conduction offset": {"bar": "missed, with a mean error in a change of 0.70 eV, against a bar of 0.35 and 1.42 for predicting no change", "least_change_taken_as_resolved": "0.95 eV"}}}, "warnings": ["Nothing tests how far the two crystals would react in time, or whether this interface could be grown. Other faces, endings or oxygen contents can give very different values."], "caution": "Some of these results are doubtful; see the notes after them.", "substrate": {"formula": "Ca2Si", "space_group": "Pnma", "lattice_lengths_A": [7.59, 4.809, 8.998], "face": "(001)", "cells_in_the_ending": 1, "outer_planes_before_relaxing": "Ca, CaSi at 0.8 Å, CaSi at 2.4 Å", "on_the_relaxed_bare_face": "each element's outermost atom lies at a depth of 0.0 Å for Ca and 0.6 Å for Si", "hse06_gap_eV": 0.68, "r2scan_rvv10_gap_without_spin_orbit_coupling_eV": 0.5, "spin_orbit_coupling_included": false, "bare_ionisation_energy_eV": 2.78, "bare_electron_affinity_eV": 2.1}, "film": {"formula": "AgLaOS", "space_group": "P4/nmm", "lattice_lengths_A": [4.052, 4.052, 9.009], "face": "(001)", "cells_in_the_ending": 1, "outer_planes_before_relaxing": "Ag, S at 1.7 Å (the cut goes through a plane of Ag₂, and leaves it partly filled, with Ag)", "on_the_relaxed_bare_face": "each element's outermost atom lies at a depth of 0.0 Å for S, 1.2 Å for Ag, 4.2 Å for La and 5.4 Å for O", "note": "The lattice lengths are the unstrained crystal's, and the bare levels the strained film's.", "hse06_gap_eV": 2.39, "r2scan_rvv10_gap_without_spin_orbit_coupling_eV": 1.77, "spin_orbit_coupling_included": true, "bare_ionisation_energy_eV": 6.45, "bare_electron_affinity_eV": 4.06}, "fit": "7 cells of AgLaOS(001) on 3 of Ca₂Si(001), with [120] along [1-10], in 109.5 Å² and 202 atoms; the film is strained by +0.2% and −5.0% in the plane and +2.9% along its normal", "values": {"valence_offset_eV": -1.43, "conduction_offset_eV": 0.29, "work_of_separation_J_per_m2": 2.01, "shortest_distance_across_A": 2.38, "interface_dipole_eV": 2.25, "alignment": "straddling (type I), with the lower conduction edge in Ca₂Si and the higher valence edge in Ca₂Si"}, "standard_errors": {}, "definitions": {"valence_offset_eV": "The film's valence edge less the substrate's.", "conduction_offset_eV": "The film's conduction edge less the substrate's.", "work_of_separation_J_per_m2": "The energy to part the interface into two relaxed slabs, with the film still strained.", "shortest_distance_across_A": "The shortest distance between an atom of the substrate and one of the film.", "interface_dipole_eV": "How far joining raises the film's levels against the substrate's, from where a common vacuum level puts them."}, "search": ["the learned potential PET-MAD, with D3's dispersion, relaxed 32 placings, and has a work of separation of 2.11 J/m² for this one", "Ca₂Si ends, before relaxing and in one cell of its face, in Ca, CaSi at 0.8 Å, CaSi at 2.4 Å", "AgLaOS ends, before relaxing and in one cell of its face, in Ag, S at 1.7 Å (the cut goes through a plane of Ag₂, and leaves it partly filled, with Ag)"], "other_endings": [], "bonding": "shortest distance across 2.38 Å (Ag–Si, the film's atom first); contacts within 1.17 times their covalent radii and 0.7 Å of both atoms' shortest: Ag–Si 6.4 per nm² at 2.38–2.70 Å, Ag–Ca 13.7 per nm² at 2.73–3.17 Å, S–Ca 8.2 per nm² at 2.77–3.12 Å", "structure": {"cell_A": [[4.809, 7.59, 0.0], [-9.618, 7.59, 0.0], [0.0, 0.0, 53.76]], "symbols": "Ca Si Ca Ca Si Ca Ca Si Ca Ca Si Ca Ca Si Ca Ca Si Ca Ca Si Ca Ca Si Ca Ca Si Ca Ca Si Ca Ca Si Ca Ca Si Ca Ca Si Ca Ca Si Ca Ca Si Ca Ca Si Ca Ca Si Ca Ca Si Ca Ca Si Ca Ca Si Ca Ca Si Ca Ca Si Ca Ca Si Ca Ca Si Ca Ca Si Ca Ca Si Ca Ca Si Ca Ca Si Ca Ca Si Ca Ca Si Ca Ag S La O O La S Ag Ag S La O O La S Ag Ag S La O O La S Ag Ag S La O O La S Ag Ag S La O O La S Ag Ag S La O O La S Ag Ag S La O O La S Ag Ag S La O O La S Ag Ag S La O O La S Ag Ag S La O O La S Ag Ag S La O O La S Ag Ag S La O O La S Ag Ag S La O O La S Ag Ag S La O O La S Ag", "substrate_atoms": 90, "positions_from_the_learned_potential_A": [[-1.2, 11.13, 6.99], [-3.61, 9.53, 7.62], [-3.62, 14.17, 7.64], [-1.2, 8.66, 9.11], [-6.02, 5.68, 9.26], [-3.61, 11.27, 10.01], [-8.41, 7.48, 11.28], [-1.2, 9.51, 11.95], [-6.01, 4.97, 12.21], [-3.61, 10.21, 13.57], [-3.61, 13.26, 13.83], [-1.2, 7.74, 14.5], [-1.2, 11.53, 15.78], [-3.61, 9.46, 16.45], [-3.61, 14.01, 16.71], [-1.2, 8.76, 18.07], [-6.01, 5.72, 18.33], [-3.61, 11.24, 19.0], [-8.42, 7.44, 20.28], [-1.2, 9.51, 20.95], [-6.01, 4.97, 21.21], [-3.61, 10.21, 22.57], [-3.61, 13.26, 22.83], [-1.16, 7.66, 23.46], [-1.25, 11.52, 24.63], [-3.68, 9.52, 25.42], [-3.6, 14.21, 25.6], [-1.36, 8.71, 26.88], [-6.03, 5.75, 26.81], [-2.9, 11.3, 28.02], [-6.01, 11.13, 6.99], [1.2, 1.94, 7.62], [1.19, 6.58, 7.64], [-6.01, 8.66, 9.11], [-6.02, 13.27, 9.26], [1.2, 3.68, 10.01], [1.21, 7.48, 11.28], [-6.01, 9.51, 11.95], [-6.01, 12.56, 12.21], [1.2, 2.62, 13.57], [1.2, 5.67, 13.83], [-6.01, 7.74, 14.5], [-6.01, 11.53, 15.78], [-8.42, 9.46, 16.45], [1.2, 6.42, 16.71], [-6.01, 8.76, 18.07], [3.61, 5.72, 18.33], [1.2, 3.65, 19.0], [1.2, 7.44, 20.28], [-6.01, 9.51, 20.95], [-6.01, 12.56, 21.21], [1.2, 2.62, 22.57], [1.2, 5.67, 22.83], [-6.0, 7.79, 23.59], [-5.96, 11.43, 24.8], [1.27, 2.04, 25.56], [1.27, 6.45, 25.76], [-5.96, 8.74, 27.55], [-5.86, 13.24, 27.1], [1.41, 3.93, 28.21], [-1.2, 3.54, 6.99], [1.2, 9.53, 7.62], [-3.62, 6.58, 7.64], [-1.2, 1.07, 9.11], [-1.21, 5.68, 9.26], [-3.61, 3.68, 10.01], [-3.6, 7.48, 11.28], [-1.2, 1.92, 11.95], [-1.2, 4.97, 12.21], [1.2, 10.21, 13.57], [-3.61, 5.67, 13.83], [3.61, 7.74, 14.5], [-1.2, 3.94, 15.78], [1.2, 9.46, 16.45], [-3.61, 6.42, 16.71], [-1.2, 1.17, 18.07], [-1.2, 5.72, 18.33], [-3.61, 3.65, 19.0], [-3.61, 7.44, 20.28], [-1.2, 1.92, 20.95], [-1.2, 4.97, 21.21], [1.2, 10.21, 22.57], [-3.61, 5.67, 22.83], [3.57, 7.73, 23.51], [-1.18, 3.85, 24.81], [1.29, 9.46, 25.56], [-3.65, 6.52, 25.54], [-0.9, 1.29, 27.51], [-1.32, 5.76, 26.99], [-3.87, 3.94, 28.11], [-0.15, 7.47, 46.77], [1.55, 8.57, 45.57], [-1.19, 9.12, 43.88], [-0.17, 7.49, 42.6], [0.52, 10.2, 42.65], [1.55, 8.57, 41.34], [-1.19, 9.11, 39.76], [-0.16, 7.5, 37.91], [0.53, 10.21, 38.04], [1.55, 8.57, 36.19], [-1.19, 9.12, 34.62], [-0.16, 7.51, 33.28], [0.52, 10.19, 33.33], [1.58, 8.58, 32.04], [-1.0, 9.71, 29.43], [1.05, 8.58, 28.13], [-2.21, 10.72, 46.77], [-5.32, 4.24, 45.57], [-3.25, 12.37, 43.88], [-2.23, 10.74, 42.6], [-6.35, 5.86, 42.65], [-5.32, 4.24, 41.34], [-3.26, 12.37, 39.76], [-2.22, 10.75, 37.91], [-6.34, 5.88, 38.04], [-5.32, 4.23, 36.19], [-3.25, 12.37, 34.62], [-2.21, 10.73, 33.28], [-6.34, 5.87, 33.37], [-5.3, 4.25, 32.06], [-3.27, 12.33, 30.58], [-6.15, 6.1, 29.19], [-3.59, 5.3, 46.77], [-1.89, 6.41, 45.57], [-4.63, 6.95, 43.88], [-3.6, 5.32, 42.6], [-2.91, 8.03, 42.65], [-1.88, 6.4, 41.34], [-4.63, 6.95, 39.76], [-3.59, 5.33, 37.91], [-2.9, 8.04, 38.04], [-1.88, 6.4, 36.19], [-4.63, 6.95, 34.62], [-3.6, 5.32, 33.34], [-2.9, 8.05, 33.37], [-1.89, 6.37, 32.11], [-4.42, 7.1, 30.58], [-3.01, 6.87, 28.59], [-4.27, 13.97, 46.77], [-7.38, 7.49, 45.57], [-0.51, 0.44, 43.88], [-4.29, 13.99, 42.6], [-8.41, 9.11, 42.65], [-7.38, 7.49, 41.34], [-0.51, 0.44, 39.76], [-4.28, 14.01, 37.91], [-8.4, 9.13, 38.04], [-7.38, 7.49, 36.19], [-0.51, 0.44, 34.62], [-4.29, 14.0, 33.32], [-8.4, 9.11, 33.35], [-7.39, 7.5, 32.06], [-0.46, 0.65, 30.29], [-4.01, 14.18, 28.71], [-5.65, 8.55, 46.77], [-3.95, 9.66, 45.57], [-6.69, 10.2, 43.88], [-5.66, 8.57, 42.6], [-4.97, 11.28, 42.65], [-3.94, 9.66, 41.34], [-6.69, 10.2, 39.76], [-5.65, 8.59, 37.91], [-4.96, 11.3, 38.04], [-3.94, 9.66, 36.19], [-6.69, 10.2, 34.62], [-5.66, 8.59, 33.28], [-4.97, 11.28, 33.38], [-3.95, 9.67, 32.07], [-6.8, 9.95, 30.07], [-5.46, 11.76, 29.13], [-1.53, 2.05, 46.77], [0.18, 3.15, 45.57], [-2.57, 3.7, 43.88], [-1.54, 2.07, 42.6], [-0.85, 4.78, 42.65], [0.18, 3.15, 41.34], [-2.57, 3.69, 39.76], [-1.53, 2.08, 37.91], [-0.84, 4.79, 38.04], [0.18, 3.15, 36.19], [-2.57, 3.7, 34.62], [-1.54, 2.05, 33.32], [-0.85, 4.77, 33.41], [0.16, 3.14, 32.07], [-2.63, 3.6, 30.57], [-1.09, 4.9, 29.22], [1.91, 4.22, 46.77], [-6.01, 12.91, 45.57], [0.87, 5.87, 43.88], [1.9, 4.24, 42.6], [2.58, 6.95, 42.65], [-6.0, 12.91, 41.34], [0.87, 5.86, 39.76], [1.9, 4.25, 37.91], [2.59, 6.96, 38.04], [-6.0, 12.91, 36.19], [0.87, 5.87, 34.62], [1.91, 4.23, 33.33], [2.59, 6.96, 33.37], [-6.01, 12.92, 32.13], [0.88, 5.75, 30.59], [2.61, 6.61, 29.07]], "relaxed_positions_A": [[-1.2, 11.13, 6.99], [-3.61, 9.53, 7.62], [-3.62, 14.17, 7.64], [-1.2, 8.66, 9.11], [-6.02, 5.68, 9.26], [-3.61, 11.27, 10.01], [-8.41, 7.48, 11.28], [-1.2, 9.51, 11.95], [-6.01, 4.97, 12.21], [-3.61, 10.21, 13.57], [-3.61, 13.26, 13.83], [-1.2, 7.74, 14.5], [-1.2, 11.53, 15.78], [-3.61, 9.46, 16.45], [-3.61, 14.01, 16.71], [-1.2, 8.76, 18.07], [-6.01, 5.72, 18.33], [-3.61, 11.24, 19.0], [-8.42, 7.44, 20.28], [-1.2, 9.51, 20.95], [-6.01, 4.97, 21.21], [-3.61, 10.21, 22.57], [-3.61, 13.26, 22.83], [-1.18, 7.66, 23.46], [-1.3, 11.51, 24.67], [-3.68, 9.51, 25.45], [-3.62, 14.25, 25.57], [-1.37, 8.62, 26.94], [-6.1, 5.76, 26.84], [-2.81, 11.25, 28.09], [-6.01, 11.13, 6.99], [1.2, 1.94, 7.62], [1.19, 6.58, 7.64], [-6.01, 8.66, 9.11], [-6.02, 13.27, 9.26], [1.2, 3.68, 10.01], [1.21, 7.48, 11.28], [-6.01, 9.51, 11.95], [-6.01, 12.56, 12.21], [1.2, 2.62, 13.57], [1.2, 5.67, 13.83], [-6.01, 7.74, 14.5], [-6.01, 11.53, 15.78], [-8.42, 9.46, 16.45], [1.2, 6.42, 16.71], [-6.01, 8.76, 18.07], [3.61, 5.72, 18.33], [1.2, 3.65, 19.0], [1.2, 7.44, 20.28], [-6.01, 9.51, 20.95], [-6.01, 12.56, 21.21], [1.2, 2.62, 22.57], [1.2, 5.67, 22.83], [-5.99, 7.79, 23.56], [-5.95, 11.46, 24.81], [1.28, 2.09, 25.56], [1.25, 6.41, 25.71], [-6.0, 8.8, 27.49], [-5.9, 13.33, 27.11], [1.41, 3.99, 28.18], [-1.2, 3.54, 6.99], [1.2, 9.53, 7.62], [-3.62, 6.58, 7.64], [-1.2, 1.07, 9.11], [-1.21, 5.68, 9.26], [-3.61, 3.68, 10.01], [-3.6, 7.48, 11.28], [-1.2, 1.92, 11.95], [-1.2, 4.97, 12.21], [1.2, 10.21, 13.57], [-3.61, 5.67, 13.83], [3.61, 7.74, 14.5], [-1.2, 3.94, 15.78], [1.2, 9.46, 16.45], [-3.61, 6.42, 16.71], [-1.2, 1.17, 18.07], [-1.2, 5.72, 18.33], [-3.61, 3.65, 19.0], [-3.61, 7.44, 20.28], [-1.2, 1.92, 20.95], [-1.2, 4.97, 21.21], [1.2, 10.21, 22.57], [-3.61, 5.67, 22.83], [3.55, 7.73, 23.48], [-1.22, 3.83, 24.81], [1.26, 9.43, 25.57], [-3.67, 6.49, 25.56], [-0.85, 1.29, 27.51], [-1.36, 5.7, 27.02], [-3.8, 3.87, 28.12], [-0.13, 7.48, 46.83], [1.57, 8.59, 45.62], [-1.17, 9.13, 43.94], [-0.14, 7.5, 42.66], [0.55, 10.21, 42.71], [1.58, 8.59, 41.4], [-1.17, 9.13, 39.82], [-0.13, 7.52, 37.97], [0.56, 10.23, 38.1], [1.58, 8.59, 36.25], [-1.17, 9.13, 34.68], [-0.14, 7.53, 33.35], [0.54, 10.21, 33.4], [1.61, 8.6, 32.09], [-0.89, 9.65, 29.49], [1.09, 8.48, 28.1], [-2.19, 10.74, 46.83], [-5.3, 4.25, 45.62], [-3.23, 12.39, 43.94], [-2.2, 10.76, 42.66], [-6.32, 5.88, 42.71], [-5.29, 4.25, 41.4], [-3.23, 12.38, 39.82], [-2.19, 10.77, 37.97], [-6.31, 5.89, 38.1], [-5.29, 4.25, 36.25], [-3.23, 12.39, 34.68], [-2.19, 10.75, 33.35], [-6.32, 5.89, 33.43], [-5.27, 4.27, 32.12], [-3.23, 12.33, 30.61], [-5.99, 6.18, 29.18], [-3.56, 5.32, 46.83], [-1.86, 6.42, 45.62], [-4.6, 6.97, 43.94], [-3.58, 5.34, 42.66], [-2.89, 8.05, 42.71], [-1.86, 6.42, 41.4], [-4.61, 6.96, 39.82], [-3.57, 5.35, 37.97], [-2.88, 8.06, 38.1], [-1.86, 6.42, 36.25], [-4.6, 6.97, 34.68], [-3.57, 5.34, 33.43], [-2.88, 8.07, 33.43], [-1.86, 6.38, 32.17], [-4.42, 7.1, 30.73], [-3.11, 6.8, 28.64], [-4.25, 13.99, 46.83], [-7.36, 7.51, 45.62], [-0.48, 0.46, 43.94], [-4.26, 14.01, 42.66], [-8.39, 9.13, 42.71], [-7.35, 7.5, 41.4], [-0.48, 0.46, 39.82], [-4.25, 14.02, 37.97], [-8.37, 9.14, 38.1], [-7.35, 7.5, 36.25], [-0.48, 0.46, 34.68], [-4.27, 14.02, 33.38], [-8.38, 9.13, 33.41], [-7.36, 7.51, 32.11], [-0.39, 0.65, 30.29], [-3.89, 14.14, 28.66], [-5.62, 8.57, 46.83], [-3.92, 9.67, 45.62], [-6.67, 10.22, 43.94], [-5.64, 8.59, 42.66], [-4.95, 11.3, 42.71], [-3.92, 9.67, 41.4], [-6.67, 10.21, 39.82], [-5.63, 8.6, 37.97], [-4.94, 11.31, 38.1], [-3.92, 9.67, 36.25], [-6.66, 10.22, 34.68], [-5.64, 8.61, 33.36], [-4.95, 11.3, 33.44], [-3.94, 9.69, 32.13], [-6.77, 10.03, 30.12], [-5.42, 11.77, 29.04], [-1.5, 2.06, 46.83], [0.2, 3.17, 45.62], [-2.54, 3.71, 43.94], [-1.52, 2.08, 42.66], [-0.83, 4.79, 42.71], [0.2, 3.17, 41.4], [-2.54, 3.71, 39.82], [-1.51, 2.1, 37.97], [-0.82, 4.81, 38.1], [0.2, 3.17, 36.25], [-2.54, 3.71, 34.68], [-1.51, 2.07, 33.38], [-0.82, 4.78, 33.47], [0.19, 3.16, 32.11], [-2.61, 3.64, 30.65], [-1.07, 4.95, 29.28], [1.93, 4.23, 46.83], [-5.98, 12.93, 45.62], [0.89, 5.88, 43.94], [1.92, 4.25, 42.66], [2.61, 6.96, 42.71], [-5.98, 12.93, 41.4], [0.89, 5.88, 39.82], [1.93, 4.26, 37.97], [2.62, 6.98, 38.1], [-5.98, 12.92, 36.25], [0.89, 5.88, 34.68], [1.94, 4.24, 33.39], [2.61, 6.97, 33.43], [-5.98, 12.94, 32.16], [0.89, 5.8, 30.66], [2.68, 6.61, 29.18]], "largest_force_eV_per_A": 0.069}, "notes_on_the_results": {"warnings": ["In the slab of AgLaOS, the elements' potentials have shifted from the bulk's by amounts that differ by 0.27 eV, and their mean places its edges.", "AgLaOS's bare levels, and so the dipole, are those of its partly filled plane, and may be far from a real surface's. So may the line-up, where the crystals hardly bond.", "The joined cell has rearranged, moving an atom of Ag in AgLaOS by 2.6 Å, and another search could end elsewhere.", "The crystals have begun to react or mix, and the values include that. These atoms have lost at least half of their shortest bonds to their own crystal, and are bonded to the other: 1 S of AgLaOS (from Ag to Ca) and 2 Ag of AgLaOS (from S to Si).", "Alone, the slab of AgLaOS has rearranged, moving an atom of Ag by 3.0 Å. Its bare levels are that slab's, and the work is measured against it."]}, "run_times": ["structure search with the learned potential PET-MAD and D3 (202 atoms): 578 s on 16 vCPUs (AMD EPYC).", "r²SCAN+rVV10 potentials and edges of a bulk crystal in our DFT code, 2 runs (8 to 12 atoms): 7 to 13 s each on 16 vCPUs (AMD EPYC, Intel Xeon).", "HSE06 band edges of a bulk crystal in our DFT code, 2 runs (8 to 12 atoms): 17 to 19 s each on 16 vCPUs (Intel Xeon).", "r²SCAN+rVV10 relaxation of a slab in our DFT code, 3 runs (90 to 202 atoms): 111 to 1,549 s each on 16 vCPUs (AMD EPYC, Intel Xeon).", "r²SCAN+rVV10 single point of a slab in our DFT code, 3 runs (90 to 202 atoms): 145 to 900 s each on 16 vCPUs (Intel Xeon)."]}